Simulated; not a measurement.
{"series": "Core-level shifts of the host's atoms around a guest on a site of Ge next to an interstitial O in germanium", "what_changes": "the guest and the charge, and with them at times the shape or the kind of site", "about": "These values are gathered from the members' own records, and the series may have further members that aren't given here. A pair of members is compared in the methods that have both. The methods disagree on it if two put it in opposite orders, each by more than any stated margin, and it's otherwise too close to tell if one is within that margin. Signs are counted likewise. A percentage is null where the mean size is within the margin. Agreement between methods doesn't show that they're right.", "quantities": [{"quantity": "the Ge 2p shift of the defect's own Ge, or else of the one whose bonds it changes most, or if our count of bonds finds none, of the one within 5.5 Å that has the largest initial-state shift, against its own site in the perfect crystal (or, if it's on none, the mean of the sites), in eV", "methods_and_checks": ["Each is a ΔSCF shift in VASP, with a whole core hole, on r²SCAN's structure in a cell of 216 sites, and is positive for a higher binding energy. A small v is a vacancy. This method missed its lab check: r²SCAN's shifts of hosts' atoms were a mean 56% off those measured for the same bonds at surfaces, at interfaces and in films, mostly too large at charged defects and too small at neutral ones, and its shifts of guests were 89% off. That of Si–H in silicon had the wrong sign, and no metal's line was checked. With one k-point, atoms that should be alike beside a deep defect in silicon can differ in their places and shifts, and the most shifted of them is the one given. This host's narrow gap probably gives it the same error."], "members": [{"member": "Al_Ge–O_i(-1)", "note": "The Ge is on or near a site of its own, 1.8 Å from the nearest part of the defect, and has 1 O at 1.76 Å and 3 Ge at 2.42 to 2.43 Å.", "r²SCAN": -0.09, "HSE06": -0.11, "PBEsol": -0.1}, {"member": "As_Ge–O_i(+1)", "note": "The Ge is on or near a site of its own, 1.8 Å from the nearest part of the defect, and has 1 O at 1.78 Å, 2 Ge at 2.43 to 2.44 Å and 1 As at 2.46 Å.", "r²SCAN": 0.8, "HSE06": 0.82, "PBEsol": 0.7}, {"member": "B_Ge–O_i(-1)", "note": "The Ge is on or near a site of its own, 1.8 Å from the nearest part of the defect, and has 1 O at 1.79 Å and 3 Ge at 2.43 Å.", "r²SCAN": 0.18, "HSE06": 0.18, "PBEsol": 0.15}, {"member": "C_Ge–O_i(0)", "note": "The Ge is on or near a site of its own, 1.8 Å from the nearest part of the defect, and has 1 O at 1.77 Å, 1 C at 2.05 Å and 2 Ge at 2.49 Å.", "r²SCAN": 0.55, "HSE06": 0.56, "PBEsol": 0.47}, {"member": "Ga_Ge–O_i(-1)", "note": "The Ge is on or near a site of its own, 1.8 Å from the nearest part of the defect, and has 1 O at 1.81 Å, 1 Ga at 2.41 Å and 2 Ge at 2.42 Å.", "r²SCAN": -0.34, "HSE06": -0.36, "PBEsol": -0.32}, {"member": "N_Ge–O_i(+1)", "note": "The Ge is on or near a site of its own, 1.8 Å from the nearest part of the defect, and has 1 O at 1.76 Å, 1 N at 2.04 Å and 2 Ge at 2.51 Å. With the hole the lowest empty level lies only 0.09 eV in r²SCAN and 0.03 eV in PBEsol above the highest filled one, at this k-point, and the far atoms feel only part of the charge that they do of a hole in the perfect crystal (60% in PBEsol). So some charge may have fallen towards that hole, or another final state may lie close by, and this shift is less sure.", "r²SCAN": 1.08, "HSE06": 1.13, "PBEsol": 0.93}, {"member": "N_Ge–O_i(-1)", "note": "The Ge is on or near a site of its own, 1.8 Å from the nearest part of the defect, and has 1 O at 1.77 Å, 1 N at 1.90 Å and 2 Ge at 2.44 to 2.53 Å.", "r²SCAN": 0.47, "HSE06": 0.48, "PBEsol": 0.4}, {"member": "P_Ge–O_i(+1)", "note": "The Ge is on or near a site of its own, 1.8 Å from the nearest part of the defect, and has 1 O at 1.84 Å and 3 Ge at 2.42 to 2.43 Å.", "r²SCAN": 0.76, "HSE06": 0.77, "PBEsol": 0.67}, {"member": "S_Ge–O_i(+2)", "note": "The Ge is on or near a site of its own, 1.8 Å from the nearest part of the defect, and has 1 O at 1.76 Å, 2 Ge at 2.44 Å and 1 S at 2.45 Å. With the hole the lowest empty level lies only 0.05 eV in r²SCAN above the highest filled one, at this k-point, and the far atoms feel only part of the charge that they do of a hole in the perfect crystal (69% in r²SCAN). So some charge may have fallen towards that hole, or another final state may lie close by, and this shift is less sure.", "r²SCAN": 1.35, "HSE06": 1.45}, {"member": "S_Ge–O_i(0)", "note": "The Ge is on or near a site of its own, 1.8 Å from the nearest part of the defect, and has 1 O at 1.77 Å, 1 S at 2.34 Å and 2 Ge at 2.42 to 2.46 Å. With the hole the lowest empty level lies only 0.16 eV in PBEsol above the highest filled one, at this k-point. So some charge may have fallen towards that hole, or another final state may lie close by, and this shift is less sure.", "r²SCAN": 0.86, "HSE06": 0.91, "PBEsol": 0.74}, {"member": "Sb_Ge–O_i(+1)", "note": "The Ge is on or near a site of its own, 1.8 Å from the nearest part of the defect, and has 1 O at 1.79 Å, 2 Ge at 2.41 to 2.42 Å and 1 Sb at 2.60 Å.", "r²SCAN": 0.66, "HSE06": 0.68, "PBEsol": 0.59}, {"member": "Si_Ge–O_i(0)", "note": "The Ge is on or near a site of its own, 1.8 Å from the nearest part of the defect, and has 1 O at 1.79 Å and 3 Ge at 2.42 Å.", "r²SCAN": 0.37, "HSE06": 0.37, "PBEsol": 0.32}], "agreement": {"margin": 0.1, "all methods": {"on_each_member's_sign": {"agree": 11, "disagree": 0, "too_close_to_tell": 1}, "on_each_pair's_order": {"agree": 60, "disagree": 0, "too_close_to_tell": 6}}, "HSE06 against r²SCAN": {"on_each_member's_sign": {"agree": 11, "disagree": 0, "too_close_to_tell": 1}, "on_each_pair's_order": {"agree": 60, "disagree": 0, "too_close_to_tell": 6}, "mean_difference": 0.0192, "mean_absolute_difference_as_percent_of_the_mean_size": 4.1, "mean_absolute_difference_in_changes_between_members_as_percent_of_their_mean_size": 6.6}, "PBEsol against r²SCAN": {"on_each_member's_sign": {"agree": 10, "disagree": 0, "too_close_to_tell": 1}, "on_each_pair's_order": {"agree": 49, "disagree": 0, "too_close_to_tell": 6}, "mean_difference": -0.0682, "mean_absolute_difference_as_percent_of_the_mean_size": 12.8, "mean_absolute_difference_in_changes_between_members_as_percent_of_their_mean_size": 11.6}}}]}